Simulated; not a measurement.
{"property": "segregation of a dopant, solute or vacancy to a planar fault", "host": "Al3Sc", "host_structure": "L1₂", "fault": "antiphase boundary on (1 1 1), with a shift of 1/2[1 -1 0]", "guest": "Nb on a site of Al", "series": ["Guests on sites of Al at the antiphase boundary on (1 1 1), with a shift of 1/2[1 -1 0] in L1₂ Al3Sc"], "definition": "A segregation energy is that of the cell with the guest at a site, less that with it at the reference, 10.6 Å from the fault's middle. A negative one means that the fault binds the guest.", "method": "r²SCAN in VASP 6.6.1, with plane waves and PAW, in a fixed periodic cell of 120 sites, in which the faults lie 24 Å apart and the guest 10.0 Å from its images. The learned potential PET-MAD, which knows no charge, relaxed 15 starts, with the guest or its neighbours pushed off each site. r²SCAN relaxed every atom, from each ideal site, with no shake to break a start's symmetry. It took the PAW files Sc_sv, Al and Nb_sv, and our own optimiser moved the atoms. Any Bader charges are critic2's, on VASP's grid, and any moments are within the PAW spheres. The plane waves had a cutoff of 370 eV, with Gaussian smearing of 0.2 eV, and energies are taken to zero width. It was relaxed on 3×3×1 k-points, and its energy is on 7×7×2. Each final structure was run with and without spin, on the coarser mesh, and the lower state kept. PBEsol and RPBE repeated the main sites as single points on r²SCAN's structures, at 370 and 370 eV. The structures were scaled by 0.997 for PBEsol and 1.012 for RPBE, which brings the pure host to that functional's own volume. There is no spin–orbit coupling, and no vibration or temperature. Neighbours are listed out to 3.52 Å, or to 1.22 times the nearest one's distance if that is more. The clean fault's and the perfect crystal's values are from smaller cells, with their own meshes and cutoffs.", "known_errors": "These segregation energies haven't been checked against measurements. Wider or longer cells, or denser k-meshes, moved the energies of ten substitutional solutes in nonmagnetic elemental metals by 0.005 eV (5%) on average, and at most by 0.02. Larger cells weren't tried in compounds. A search with three times the starts and no symmetry changed one of 13 cases drawn at random, none of them an interstitial, by over 0.01 eV. That was Ni in TiN, by 0.06, which can leave its site in several directions. A metal's expansion is an estimate, corrected by the finer mesh's stress and a guessed stiffness, and can differ by 0.05 Å from its relaxed structure's. Any checks and tests that are quoted were made in another program, our DFT code, on like cells. On six nonmagnetic solutes in metals, the two programs' segregation energies differed on average by 0.005 eV (6%) in r²SCAN, and 0.006 (9%) in PBEsol and RPBE.", "segregation_energy_on_the_site_nearest_the_fault's_middle_eV": {"r2SCAN": -0.164, "PBEsol": -0.146, "RPBE": -0.119}, "agreement": "The methods agree on the sign. They span 0.045, or 31% of their mean size.", "lowest_site_near_the_fault": {"height_ang": -1.1, "segregation_energy_eV": {"r2SCAN": -1.47, "PBEsol": -1.317, "RPBE": -1.23}}, "sites": [{"height_ang": -1.05, "segregation_energy_eV": {"r2SCAN": -0.164, "PBEsol": -0.146, "RPBE": -0.119}, "r2SCAN": {"without_the_guest": {"neighbours_ang": "1 Al at 2.795, 2 Al at 2.882, 1 Sc at 2.892, 2 Al at 2.897, 1 Sc at 2.900, 1 Al at 2.917, 1 Al at 2.965, 1 Sc at 2.984, 1 Al at 2.989, 1 Sc at 3.034"}, "neighbours_ang": "1 Al at 2.809, 1 Al at 2.832, 1 Al at 2.837, 1 Al at 2.844, 1 Al at 2.852, 1 Sc at 2.890, 1 Al at 2.896, 1 Al at 2.933, 1 Sc at 2.939, 1 Al at 2.942, 1 Sc at 2.989, 1 Sc at 3.000", "move_off_the_site_ang": 0.08, "bader_charge_e": -0.5, "segregation_on_the_coarser_mesh_eV": -0.222}}, {"height_ang": -1.1, "segregation_energy_eV": {"r2SCAN": -1.47, "PBEsol": -1.317, "RPBE": -1.23}, "r2SCAN": {"without_the_guest": {"neighbours_ang": "1 Al at 2.862, 2 Al at 2.881, 2 Sc at 2.893, 2 Al at 2.898, 2 Al at 2.917, 1 Sc at 2.929, 2 Al at 2.946"}, "neighbours_ang": "1 Al at 2.718, 2 Al at 2.752, 2 Al at 2.855, 2 Al at 2.863, 2 Sc at 2.968, 2 Al at 3.063, 1 Sc at 3.110", "move_off_the_site_ang": 0.26, "bader_charge_e": -0.5, "segregation_on_the_coarser_mesh_eV": -1.522}}, {"height_ang": -3.53, "segregation_energy_eV": {"r2SCAN": 0.122}, "r2SCAN": {"without_the_guest": {"neighbours_ang": "1 Sc at 2.831, 1 Al at 2.870, 1 Al at 2.880, 3 Sc at 2.888, 2 Al at 2.897, 1 Al at 2.904, 1 Al at 2.909, 1 Al at 2.946, 1 Al at 2.965"}, "neighbours_ang": "2 Al at 2.819, 1 Al at 2.854, 2 Al at 2.861, 1 Al at 2.867, 1 Al at 2.872, 1 Sc at 2.875, 1 Al at 2.889, 1 Sc at 2.931, 2 Sc at 2.954", "move_off_the_site_ang": 0.07, "bader_charge_e": -0.4, "moment_muB": 0.15, "segregation_on_the_coarser_mesh_eV": 0.105}}, {"height_ang": -10.62, "role": "the reference", "stands_at_eV": 0.0, "r2SCAN": {"without_the_guest": {"neighbours_ang": "1 Sc at 2.883, 5 Al at 2.890, 3 Sc at 2.890, 3 Al at 2.895"}, "neighbours_ang": "4 Al at 2.827, 3 Al at 2.837, 1 Al at 2.842, 1 Sc at 2.940, 3 Sc at 2.948", "move_off_the_site_ang": 0.01, "bader_charge_e": -0.4}}, {"height_ang": -10.62, "segregation_energy_eV": {"r2SCAN": 0.012}, "r2SCAN": {"without_the_guest": {"neighbours_ang": "1 Sc at 2.883, 4 Al at 2.889, 3 Sc at 2.889, 4 Al at 2.894"}, "neighbours_ang": "4 Al at 2.826, 4 Al at 2.837, 1 Sc at 2.940, 3 Sc at 2.949", "move_off_the_site_ang": 0.0, "bader_charge_e": -0.4, "segregation_on_the_coarser_mesh_eV": -0.018}}], "relaxation_volume_at_the_reference_from_the_cell's_pressure_r2SCAN_ang3": 6.9, "clean_fault_r2SCAN": {"energy_mJ_per_m2": 604, "expansion_along_the_normal_ang": 0.19, "volume_for_each_site_ang3": 17.21}, "perfect_crystal_r2SCAN": {"space_group": "Pm-3m (221)", "unstrained_cell_to_which_the_indices_refer": {"a_ang": 4.086, "b_ang": 4.086, "c_ang": 4.086, "alpha": 90.0, "beta": 90.0, "gamma": 90.0}, "bulk_modulus_at_fixed_shape_and_sites_GPa": 94}, "structures_r2SCAN": {"about": "The atoms are those nearest the guest, in Å from it, with z along the fault's normal.", "cell_ang": [[8.668, -5.004, 0.0], [0.0, 10.009, 0.0], [-1.323, -0.764, 23.809]], "at_a_height_of_-1.05_ang": ["Nb 0.000 0.000 0.000", "Al -1.356 -0.889 2.294", "Al -1.411 2.456 -0.028", "Al 2.834 -0.082 -0.118", "Al 1.481 -0.895 2.257", "Al -2.850 -0.060 -0.062", "Sc 1.477 2.475 -0.209", "Al 1.460 -2.501 -0.021", "Al 1.438 0.731 -2.449", "Sc -1.429 -2.563 -0.164", "Al 0.055 -1.684 -2.412", "Sc 0.072 1.648 2.493", "Sc -1.461 0.791 -2.498", "Al -2.801 1.643 2.279", "Al 2.953 1.621 2.282", "Al 0.094 -3.370 2.312", "Al -0.004 3.280 -2.495", "Al -2.884 -1.734 -2.481", "Al 2.895 -1.738 -2.493", "Al -4.221 -0.890 2.346", "Al -1.382 4.144 2.304", "Al 0.027 4.967 -0.035", "Sc -4.319 2.449 -0.223", "Al -1.347 0.772 4.770", "Al -2.862 3.293 -2.482", "Al 2.910 3.253 -2.498", "Al 1.557 0.776 4.754", "Sc 4.358 0.762 -2.489", "Sc -2.823 -3.395 2.510", "Sc 0.111 -1.726 4.790"], "at_the_reference": ["Nb 0.000 0.000 0.000", "Al -1.421 2.441 0.020", "Al -2.826 0.009 0.022", "Al 1.425 -2.441 -0.020", "Al 2.829 -0.013 -0.020", "Al 0.035 -1.641 -2.313", "Al 1.439 0.789 -2.315", "Al -0.024 1.638 2.317", "Al -1.434 -0.799 2.320", "Sc 1.469 -0.849 2.401", "Sc 1.476 2.551 -0.001", "Sc -1.470 -2.555 -0.002", "Sc -1.465 0.844 -2.415", "Al 0.011 3.321 -2.365", "Al -2.870 -1.672 -2.365", "Al 2.871 1.670 2.371", "Al -0.010 -3.326 2.371", "Al 2.896 -1.671 -2.367", "Al -2.895 1.669 2.372", "Al -2.881 3.337 -2.360", "Sc -4.331 2.500 -0.002", "Al -4.331 -2.503 0.000", "Al 0.003 5.003 0.001", "Al -2.891 -3.318 2.382", "Al 2.889 -3.339 2.361", "Al 2.899 3.315 -2.381", "Al 1.426 0.849 4.731", "Al -0.015 -1.654 4.736", "Al 0.027 1.655 -4.736", "Al -1.419 -0.848 -4.739"]}, "run_times": ["r²SCAN relaxation of the perfect crystal, in VASP (4 atoms): 449 s on 16 vCPUs (AMD EPYC).", "a search of a boundary's structures on the learned potential PET-MAD (40 atoms): 44 s on 16 vCPUs (AMD EPYC).", "r²SCAN relaxation of a fault, with single points of it and of the perfect crystal, in VASP (40 atoms): 6,712 s on 32 vCPUs (AMD EPYC).", "a search of a guest's sites and forms on the learned potential PET-MAD (120 atoms): 43 s on 16 vCPUs (AMD EPYC).", "r²SCAN runs of the wide cell without a guest, in VASP, 2 runs (120 atoms): 4,628 to 8,049 s each on 32 vCPUs (AMD EPYC, Intel Xeon).", "r²SCAN relaxation and single point of a guest at one site, in VASP, 5 runs (120 atoms): 5,115 to 16,361 s each on 32 vCPUs (AMD EPYC).", "PBEsol search for the perfect crystal's volume, in VASP (4 atoms): 79 s on 16 vCPUs (AMD EPYC).", "PBEsol single points on r²SCAN's structures, in VASP, 3 runs (120 atoms): 3,050 to 6,061 s each on 32 vCPUs (AMD EPYC).", "RPBE search for the perfect crystal's volume, in VASP (4 atoms): 104 s on 16 vCPUs (AMD EPYC).", "RPBE single points on r²SCAN's structures, in VASP, 3 runs (120 atoms): 3,888 to 6,742 s each on 32 vCPUs (AMD EPYC)."]}